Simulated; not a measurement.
{"film": "amorphous InGaZnO₄ of low density (5.53 g/cm³)", "defect": "an oxygen vacancy", "series": "Oxygen vacancies in amorphous InGaZnO₄ of low density (5.53 g/cm³), from site to site", "method": "Plane-wave PAW DFT in our DFT code, at the one k-point (¼, ¼, ¼) and at the film's own fixed lattice. r²SCAN found the structures, with the middle of a smooth cutoff at 330 eV in the searches and then at 540 eV. HSE06, DD-PBE0 and HISS are single points at those structures, at 510 eV. DD-PBE0 has 1/ε∞ = 0.292 of exact exchange, by the film's calculated ε∞, and HISS is a double range-separated hybrid. An even number of electrons was relaxed without spin, and then tested for a lower magnetic state in r²SCAN, but in the hybrids only at saddles with a narrow gap. \"HSE06, relaxed\" is no single point, but has each structure converged again in HSE06. At each charge DFT relaxed starting structures about the site, and for a full shell that stayed there a learned potential proposed more. The lowest form at the site was taken, which needn't be the lowest in the cell. Where hops were searched, it then settled, step by step, into any lower minimum that it reaches with its electrons kept, either over less than 0.2 eV or, if that minimum is no hop away, by a way no higher than its lowest hop. Values are for the settled form unless they say otherwise. A vacancy lies at that O site of the perfect film which is left over when all O are matched to those by the least movement, so it can move while trapped electrons stay on some of the same metals. An ionised one often settles at another site, and its main level then includes that move. Annealing, which wasn't done, would let an ionised one find lower sites and the glass close up further about it, and so raise its levels. A hop moves an O or H by over 1.5 Å to another site, or changes what an H is bonded to. It keeps any trapped electrons at every minimum and saddle on its way, and in r²SCAN has a barrier back of at least 0.15 eV. Its barrier is r²SCAN's highest saddle over the start, with no zero-point energy or correction for images. Where it has several, those within 0.1 eV of that one were tested too, and some lower ones, as where its prefactor is large. Its rate adds the waiting time over any of them that lengthens the wait by a quarter or more in some method. An untested one may still be the slowest. A rate is along that one way, and counts no time in any minimum but the start. A hop's end may fall further. A single hop may be undone, so these aren't the activation energies of diffusion. Climbing-image nudged elastic bands (NEBs) ran towards the likeliest neighbouring minima. A saddle was sought at each hump, and any that converged was relaxed down both sides, until saddles, or NEBs with no hump, joined the two ends, or a few rounds had run. The lowest hops found are given, with each sort of end in turn. Rates are from harmonic transition-state theory with quantum modes and no thermal expansion, times Skodje and Truhlar's tunnelling factor for a parabolic barrier. A prefactor is one saddle's rate divided by exp(−barrier/kT), so it includes the zero-point energy, which the barrier leaves out. Every method's rate has r²SCAN's prefactor, in which any other mode within 15 cm⁻¹ of zero counts as 15. The modes are the whole cell's, at the lower cutoff. Structures and charges are r²SCAN's. In, Ga and Zn count as bonded to O within 2.65, 2.35 and 2.5 Å, and to H within 2.45, 2.2 and 2.25. A bond to O is broken or made if it passes that by 0.15 Å on both sides. Coordinates are in Å from the O, the vacant site, the H or the middle of two H.", "film's_making": "The film is modelled by 8 cubic, periodic and stoichiometric cells of 168 atoms, with no surface and no hydrogen of their own. A learned potential cooled each from a melt, at 10 K/ps from 1,900 to 700 K, in a swollen box that it then released, which left it less dense, with wider voids. r²SCAN relaxed the cells to zero pressure, though a cube keeps a shear stress of about 1 GPa, and aged them: it put a vacancy (neutral, and +2) or a proton at each O, or a hydride beside each metal atom, relaxed, undid that and relaxed again, and kept any form that was over 0.04 eV lower with no O–O or metal–metal bond. A wider search can still find lower ones. A sputtered or ALD film isn't made so, and its structure may differ.", "known_errors": "At 34 sites r²SCAN's search was repeated with twice the effort and another seed. Of their 50 lowest barriers, 37 stayed within 0.05 eV. The rest moved by a median of 24%, and three several-fold, mostly as the defect began in another form. At the full cutoff and with opposite finite differences, 12 hops' r²SCAN prefactors moved by 0.08 of a decade (root mean square; 20%), but the harmonic approximation itself wasn't tested. Converged again in cells eight times as large, in r²SCAN at the lower cutoff, 61 barriers moved by 0.10 eV (root mean square; 12% of their mean), and most where the defect rearranges the film widely. Nine more had saddles whose filled level lay over r²SCAN's conduction edge or within 0.3 eV of it, and at least four of those ionised. Even with their electrons kept at the defect, the nine fell by 25% on average (17% in HSE06 at those structures), and two by over 75%. At the same structures, 31 r²SCAN barriers differed in VASP by 0.05 eV (root mean square; 6%). Against the RPA at the same structures, 36 barriers of defects with H were on average 12% lower in r²SCAN, and 7 to 8% in HSE06 and DD-PBE0, while HISS's scattered by 12%. For 24 of bare vacancies, the root mean square difference was 5% in HSE06 and DD-PBE0, 10% in r²SCAN and 14% in HISS. ", "lab_check": "We found no measured barrier or rate that is known to be this defect's, so these values are unchecked. Models of films' anneals and transistors' drift that were built on like calculations have missed their tests against measurements.", "cell": {"atoms": "In24 Ga24 Zn24 O96", "side_Å": 13.14, "film's_density_g/cm³": 5.53}, "site": "cell 7, site 120 (In2Ga2), an O that was chosen at random, apart from its cell's others", "charges": [{"charge": "+2", "start": {"vacant_O_site_in_the_perfect_film,_which_isn't_the_chosen_one": {"its_metals_(and_how_many_O_each_has)": "Ga at 1.84 Å (5 O), Ga at 1.85 Å (6 O), Zn at 1.89 Å (4 O)", "Bader_charge_e": -1.3, "electron's_potential_energy_over_the_mean_at_O_eV": 0.47}}, "search": "26 relaxations at neighbouring places, 46 NEBs and 54 saddles", "hops": [{"hop": "the vacancy moves", "saddles_on_the_way": 2, "at_the_highest": "a rearrangement on the way", "film's_change": {"furthest_move": "O by 1.75 Å", "move_over_0.5_Å": "9 O, 3 Ga, 2 Zn and 1 In", "bonds_broken": "1 In–O, 3 Ga–O and 2 Zn–O", "bonds_made": "3 In–O, 3 Ga–O and 3 Zn–O"}, "saddle": {"its_unstable_mode_moves_most": "Ga", "moving_O's_metals": "Ga at 1.86 Å (4 O), Zn at 1.95 Å (4 O), In at 2.12 Å (6 O)", "atoms_within_3.5_Å_of_the_moving_O_xyz": "O 0.00 0.00 0.00; Ga -0.53 1.15 -1.36; Zn 1.01 1.09 1.26; In 0.29 -2.01 -0.61; Ga -1.85 -1.37 1.51; O -0.36 -2.35 1.41; O -1.83 0.16 -2.15; O -0.67 2.79 -0.53; O -0.39 1.93 2.35; O 0.57 -1.31 -2.78; O 2.27 -0.05 2.24; O 0.78 1.80 -2.53; O 2.31 -2.35 0.12; O -1.71 -2.59 -1.60", "imaginary_wavenumber_cm⁻¹": 63}, "end": {"metals_about_the_emptied_site": "InGa3"}, "end_over_the_start_eV": {"r²SCAN": 0.43, "HSE06": 0.38, "DD-PBE0": 0.37, "HISS": 0.37, "HSE06, relaxed": 0.37}, "barrier_eV": {"r²SCAN": 0.6, "HSE06": 0.58, "DD-PBE0": 0.58, "HISS": 0.62, "HSE06, relaxed": 0.57}, "barrier's_range_across_methods": {"eV": 0.05, "percent_of_their_mean": 9}, "zero-point_change_eV": 0.01, "rates": {"100 °C": {"prefactor_THz": 1.3, "log10_of_the_rate_per_second": {"r²SCAN": 4.0, "HSE06": 4.2, "DD-PBE0": 4.3, "HISS": 3.7, "HSE06, relaxed": 4.5}, "range_in_decades": 0.7}, "250 °C": {"prefactor_THz": 1.4, "log10_of_the_rate_per_second": {"r²SCAN": 6.3, "HSE06": 6.5, "DD-PBE0": 6.5, "HISS": 6.2, "HSE06, relaxed": 6.7}, "range_in_decades": 0.5}, "400 °C": {"prefactor_THz": 1.4, "log10_of_the_rate_per_second": {"r²SCAN": 7.6, "HSE06": 7.8, "DD-PBE0": 7.8, "HISS": 7.5, "HSE06, relaxed": 7.9}, "range_in_decades": 0.4}}}, {"hop": "the vacancy moves", "saddles_on_the_way": 1, "film's_change": {"furthest_move": "O by 1.73 Å", "move_over_0.5_Å": "3 O and 1 In", "bonds_broken": "1 In–O and 1 Ga–O", "bonds_made": "1 In–O and 1 Ga–O"}, "saddle": {"its_unstable_mode_moves_most": "O", "moving_O's_metals": "Ga at 1.75 Å (4 O), Zn at 1.86 Å (4 O)", "atoms_within_3.5_Å_of_the_moving_O_xyz": "O 0.00 0.00 0.00; Ga 1.41 -0.95 -0.41; Zn -1.29 0.16 1.33; O -2.62 0.71 0.02; Ga -1.16 -1.93 -1.59; O 0.76 -2.19 -1.76; O -1.23 -0.34 -2.63; O 2.18 -1.79 1.01; O 2.57 -0.33 -1.66; O -0.97 1.88 2.32; Ga -2.62 0.61 -1.79; In 0.86 2.69 1.74", "imaginary_wavenumber_cm⁻¹": 172}, "end": {"metals_about_the_emptied_site": "In2GaZn"}, "end_over_the_start_eV": {"r²SCAN": 0.14, "HSE06": 0.17, "DD-PBE0": 0.17, "HISS": 0.22, "HSE06, relaxed": 0.17}, "barrier_eV": {"r²SCAN": 0.86, "HSE06": 0.93, "DD-PBE0": 0.94, "HISS": 1.01, "HSE06, relaxed": 0.92}, "barrier's_range_across_methods": {"eV": 0.15, "percent_of_their_mean": 16}, "zero-point_change_eV": -0.02, "rates": {"100 °C": {"prefactor_THz": 25.0, "log10_of_the_rate_per_second": {"r²SCAN": 1.8, "HSE06": 0.9, "DD-PBE0": 0.7, "HISS": -0.2, "HSE06, relaxed": 0.9}, "range_in_decades": 2.0}, "250 °C": {"prefactor_THz": 24.0, "log10_of_the_rate_per_second": {"r²SCAN": 5.1, "HSE06": 4.5, "DD-PBE0": 4.3, "HISS": 3.7, "HSE06, relaxed": 4.5}, "range_in_decades": 1.4}, "400 °C": {"prefactor_THz": 24.0, "log10_of_the_rate_per_second": {"r²SCAN": 7.0, "HSE06": 6.4, "DD-PBE0": 6.4, "HISS": 5.9, "HSE06, relaxed": 6.5}, "range_in_decades": 1.1}}}, {"hop": "the vacancy moves", "saddles_on_the_way": 1, "film's_change": {"furthest_move": "O by 2.58 Å", "move_over_0.5_Å": "4 O", "bonds_broken": "2 In–O, 2 Ga–O and 2 Zn–O", "bonds_made": "1 In–O, 1 Ga–O and 3 Zn–O"}, "saddle": {"its_unstable_mode_moves_most": "O", "moving_O's_metals": "Ga at 1.76 Å (4 O), Zn at 1.94 Å (5 O)", "atoms_within_3.5_Å_of_the_moving_O_xyz": "O 0.00 0.00 0.00; Ga 0.17 -0.20 -1.74; Zn 0.06 1.63 1.05; Ga 2.58 0.73 -0.56; O 0.77 -2.63 -0.60; O 1.84 2.21 0.15; O 2.06 -0.58 -1.92; O -1.25 2.62 -0.15; O 0.15 1.42 -2.72; O -0.70 -1.48 -2.77; O 0.01 0.94 3.08; Ga -1.35 2.26 -1.92; O 3.35 -0.16 0.83; In -1.15 -3.02 -1.27; Zn -0.23 -0.95 3.35", "imaginary_wavenumber_cm⁻¹": 116}, "end": {"metals_about_the_emptied_site": "InGaZn"}, "end_over_the_start_eV": {"r²SCAN": 0.16, "HSE06": 0.15, "DD-PBE0": 0.16, "HISS": 0.18, "HSE06, relaxed": 0.15}, "barrier_eV": {"r²SCAN": 0.93, "HSE06": 0.96, "DD-PBE0": 0.99, "HISS": 1.06, "HSE06, relaxed": 0.96}, "barrier's_range_across_methods": {"eV": 0.13, "percent_of_their_mean": 14}, "zero-point_change_eV": -0.06, "rates": {"100 °C": {"prefactor_THz": 320.0, "log10_of_the_rate_per_second": {"r²SCAN": 2.0, "HSE06": 1.6, "DD-PBE0": 1.1, "HISS": 0.2, "HSE06, relaxed": 1.6}, "range_in_decades": 1.8}, "250 °C": {"prefactor_THz": 290.0, "log10_of_the_rate_per_second": {"r²SCAN": 5.5, "HSE06": 5.2, "DD-PBE0": 4.9, "HISS": 4.2, "HSE06, relaxed": 5.2}, "range_in_decades": 1.3}, "400 °C": {"prefactor_THz": 270.0, "log10_of_the_rate_per_second": {"r²SCAN": 7.5, "HSE06": 7.3, "DD-PBE0": 7.0, "HISS": 6.5, "HSE06, relaxed": 7.3}, "range_in_decades": 1.0}}}]}, {"charge": "0", "start": {"vacant_O_site_in_the_perfect_film": {"its_metals_(and_how_many_O_each_has)": "Ga at 1.89 Å (4 O), In at 2.11 Å (5 O), Ga at 2.28 Å (5 O), In at 2.30 Å (5 O)", "Bader_charge_e": -1.32, "electron's_potential_energy_over_the_mean_at_O_eV": -0.47}, "trapped_electrons": {"of_the_highest_filled_level": "In with 4 O has 19% (and gains 0.61 e), Ga with 3 O has 17% (and gains 0.54 e)", "closest_of_those_metals": "In–Ga at 2.76 Å, against 3.31 in the perfect film"}}, "search": "13 relaxations at neighbouring places, 15 NEBs and 19 saddles", "ionising": "It can give electrons to the conduction band. In r²SCAN the lowest such way found has its top 0.36 eV over the start. That is only an upper bound, and has no rate, since the band lies well over its true edge at this k-point. That way is lower than any hop that was found at this charge, so in r²SCAN it would probably ionise first.", "hops": [{"hop": "the vacancy moves", "saddles_on_the_way": 2, "film's_change": {"furthest_move": "O by 2.31 Å", "move_over_0.5_Å": "2 O and 1 Zn", "bonds_broken": "2 In–O and 2 Zn–O", "bonds_made": "1 In–O, 2 Ga–O and 2 Zn–O"}, "saddle": {"its_unstable_mode_moves_most": "O", "moving_O's_metals": "Ga at 1.87 Å (4 O), In at 2.07 Å (5 O), In at 2.35 Å (5 O)", "atoms_within_3.5_Å_of_the_moving_O_xyz": "O 0.00 0.00 0.00; Ga 0.98 -1.48 -0.58; In 0.36 1.95 0.61; In -2.27 0.02 -0.61; Ga -1.09 -1.65 1.60; O 0.18 -2.69 0.66; O -2.17 2.04 0.37; O 0.60 -1.87 -2.29; O 2.84 -1.60 -0.48; O -0.32 2.10 2.54", "imaginary_wavenumber_cm⁻¹": 159}, "end": {"trapped_electrons": {"of_the_highest_filled_level": "In with 4 O has 27% (and gains 0.81 e), Zn with 3 O has 14% (and gains 0.27 e)", "closest_of_those_metals": "In–Zn at 2.72 Å, against 3.32 in the perfect film"}, "metals_about_the_emptied_site": "InGaZn"}, "end_over_the_start_eV": {"r²SCAN": -0.11, "HSE06": -0.07, "DD-PBE0": -0.07, "HISS": -0.07, "HSE06, relaxed": -0.06}, "barrier_eV": {"r²SCAN": 0.83, "HSE06": 1.13, "DD-PBE0": 1.3, "HISS": 1.57, "HSE06, relaxed": 1.1}, "barrier's_range_across_methods": {"eV": 0.74, "percent_of_their_mean": 62}, "zero-point_change_eV": -0.08, "rates": {"100 °C": {"prefactor_THz": 490.0, "log10_of_the_rate_per_second": {"DD-PBE0": -2.8}}, "250 °C": {"prefactor_THz": 370.0, "log10_of_the_rate_per_second": {"DD-PBE0": 2.1}}, "400 °C": {"prefactor_THz": 330.0, "log10_of_the_rate_per_second": {"DD-PBE0": 4.8}}}, "notes": ["At the saddle, in r²SCAN, HSE06, HISS and relaxed HSE06, the highest filled level lies over the conduction edge or within 0.3 eV of it, so in a larger cell the band may take its electrons."]}]}], "note_on_the_runs": "A run of rough relaxations has up to four, with the time of all and the steps of the longest.", "run_times": ["rough r²SCAN relaxations of a search, in our DFT code, 14 runs (167 atoms): 97 to 481 s each on 8 vCPUs (AMD EPYC).", "rough r²SCAN bands, with their saddles and descents, in our DFT code, 61 runs (167 atoms): 133 to 1,905 s each on 8 vCPUs (AMD EPYC, Intel Xeon).", "r²SCAN saddle search and single point, in our DFT code, 5 runs (167 atoms): 272 to 478 s each on 8 vCPUs (AMD EPYC).", "single points in HSE06, DD-PBE0, HISS, with the search for lower states, in our DFT code, 8 runs (167 atoms): 39 to 163 s each on one H200.", "HSE06 saddle search and single point, in our DFT code, 4 runs (167 atoms): 30 to 67 s each on one H200.", "r²SCAN relaxation and single point, in our DFT code, 4 runs (167 atoms): 228 to 327 s each on 8 vCPUs (AMD EPYC).", "HSE06 relaxation and single point, in our DFT code, 4 runs (167 atoms): 21 to 30 s each on one H200.", "the whole cell's rough r²SCAN force constants, by finite differences, in our DFT code, 2 runs (167 atoms): 194 to 206 s each on one H100.", "the whole cell's rough r²SCAN force constants, by finite differences, in our DFT code, 4 runs (167 atoms): 166 to 243 s each on one H200."]}